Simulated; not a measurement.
{"material": "R-3m Bi₂GeTe₄(0001) on Fm-3m PbF₂(111)", "family": "junctions of semiconductors and insulators", "design": {"substrate": "PbF2", "film": "Bi2GeTe4", "fit": 1}, "method": "One abrupt interface between two stoichiometric slabs in vacuum, at 0 K, with the film strained to the substrate. Indices are on the axes of each space group's standard setting. Each crystal was relaxed beforehand in r²SCAN+rVV10 in VASP. The learned potential PET-MAD ranked its faces and endings, and with D3 chose the arrangement, and but for magnetic metals and some other magnets set the film's thinning and inner displacements and each slab's far face, which DFT holds as they are. r²SCAN+rVV10 in our DFT code (PAW, 480 eV, dipole correction) relaxed up to 6 Å on each side of the interface, and the same atoms of each slab alone, for up to three pairs of endings. The values are those of the pair with the highest work of separation less the cost of its two cuts, which is the potential's less what the bare slabs gain in DFT. Band edges are those of the unstrained bulk crystals in HSE06, plus any spin–orbit shift, lined up by the atoms' potentials in each slab's middle, and followed to the interface along any field there. The spin–orbit shifts of PbF₂ and Bi₂GeTe₄ are HSE06's own, on that build. They're how far the whole zone's edges move, against the mean potential, when the coupling is turned on.", "check_against_measurements": {"summary": "The valence offsets were compared with published measurements on 103 pairs, whatever face was measured, and the conduction offsets on 40, many of them derived from measured gaps. They were 0.91 and 0.93 eV off (root mean square). Half of the valence offsets were within 0.38 eV, but 19 missed by over 1 eV, and the worst by 3.9 eV. Sorted afterwards, those with a face that is said to be made neutral by a partly filled plane, or with a warning of a field, did no better than predicting no change, and those with a gap of over 6 eV were about 1.2 eV off. The work and the dipole are unchecked. About a fifth of the library was added after this comparison: most of its magnets, ordered alloys and semimetals, every crystal of over 24 atoms, and those with Pr, Nd or a noble gas.", "properties": {"valence offset": {"bar": "missed, with a mean error in a change of 0.92 eV, against a bar of 0.35 and 1.76 for predicting no change", "least_change_taken_as_resolved": "0.95 eV"}, "conduction offset": {"bar": "missed, with a mean error in a change of 0.70 eV, against a bar of 0.35 and 1.42 for predicting no change", "least_change_taken_as_resolved": "0.95 eV"}}}, "known_limit": "Our DFT code often warns that a k-mesh, which is shifted off Γ, lacks the crystal's symmetry. For 107 bulk crystals with that warning, the HSE06 gaps were within 0.1 eV of VASP's. Its effect on the slabs is untested.", "warnings": ["Nothing tests how far the two crystals would react in time, or whether this interface could be grown. Other faces, endings or oxygen contents can give very different values."], "caution": "Some of these results are doubtful; see the notes after them.", "substrate": {"formula": "PbF2", "space_group": "Fm-3m", "lattice_lengths_A": [5.894, 5.894, 5.894], "face": "(111)", "cells_in_the_ending": 1, "outer_planes_before_relaxing": "F, Pb at 0.9 Å, F at 1.7 Å", "on_the_relaxed_bare_face": "each element's outermost atom lies at a depth of 0.0 Å for F and 0.6 Å for Pb", "hse06_gap_eV": 5.32, "r2scan_rvv10_gap_without_spin_orbit_coupling_eV": 4.88, "spin_orbit_coupling_included": true, "bare_ionisation_energy_eV": 7.55, "bare_electron_affinity_eV": 2.22}, "film": {"formula": "Bi2GeTe4", "space_group": "R-3m", "lattice_lengths_A": [4.333, 4.333, 42.277], "face": "(0001)", "cells_in_the_ending": 1, "outer_planes_before_relaxing": "Te, Bi at 1.7 Å", "on_the_relaxed_bare_face": "each element's outermost atom lies at a depth of 0.0 Å for Te, 1.8 Å for Bi and 5.7 Å for Ge", "note": "The lattice lengths are the unstrained crystal's, and the bare levels the strained film's.", "hse06_gap_eV": 0.11, "r2scan_rvv10_gap_without_spin_orbit_coupling_eV": 0.88, "spin_orbit_coupling_included": true, "bare_ionisation_energy_eV": 4.96, "bare_electron_affinity_eV": 4.85}, "fit": "1 cell of Bi₂GeTe₄(0001) on 1 of PbF₂(111), with [11-20] along [10-1], in 15.0 Å² and 32 atoms; the film is strained by −3.8% and −3.8% in the plane and +4.3% along its normal", "values": {"valence_offset_eV": 2.63, "conduction_offset_eV": -2.59, "work_of_separation_J_per_m2": 0.34, "shortest_distance_across_A": 3.56, "interface_dipole_eV": 0.04, "alignment": "straddling (type I), with the lower conduction edge in Bi₂GeTe₄ and the higher valence edge in Bi₂GeTe₄"}, "standard_errors": {}, "definitions": {"valence_offset_eV": "The film's valence edge less the substrate's.", "conduction_offset_eV": "The film's conduction edge less the substrate's.", "work_of_separation_J_per_m2": "The energy to part the interface into two relaxed slabs, with the film still strained.", "shortest_distance_across_A": "The shortest distance between an atom of the substrate and one of the film.", "interface_dipole_eV": "How far joining raises the film's levels against the substrate's, from where a common vacuum level puts them."}, "search": ["the learned potential PET-MAD, with D3's dispersion, relaxed 32 placings, and has a work of separation of 0.31 J/m² for this one", "PbF₂ ends, before relaxing and in one cell of its face, in F, Pb at 0.9 Å, F at 1.7 Å", "Bi₂GeTe₄ ends, before relaxing and in one cell of its face, in Te, Bi at 1.7 Å"], "other_endings": [], "bonding": "shortest distance across 3.56 Å (Te–F, the film's atom first); contacts within 1.17 times their covalent radii and 0.7 Å of both atoms' shortest: none", "structure": {"cell_A": [[4.168, 0.0, 0.0], [-2.084, 3.609, 0.0], [0.0, 0.0, 60.48]], "symbols": "F Pb F F Pb F F Pb F F Pb F F Pb F F Pb F Te Bi Te Ge Te Bi Te Te Bi Te Ge Te Bi Te", "substrate_atoms": 18, "positions_from_the_learned_potential_A": [[-0.0, 0.01, 6.72], [2.08, 1.21, 7.38], [-0.0, 2.41, 8.31], [2.09, 1.21, 9.84], [-0.0, 2.41, 10.77], [0.0, 0.0, 11.64], [0.0, 2.41, 13.34], [-0.0, 0.0, 14.19], [2.08, 1.2, 15.04], [-0.0, 0.0, 16.74], [2.08, 1.2, 17.59], [0.0, 2.41, 18.44], [2.08, 1.2, 20.14], [-0.0, 2.41, 21.0], [2.08, 3.61, 21.92], [0.01, 2.41, 23.47], [0.0, 0.0, 24.37], [2.09, 1.21, 25.04], [0.02, 0.03, 53.76], [0.03, 2.43, 51.94], [2.11, 1.23, 49.76], [0.02, 0.02, 48.07], [0.02, 2.43, 46.36], [2.1, 1.23, 44.19], [0.02, 0.02, 42.37], [0.02, 2.43, 39.08], [2.1, 1.23, 37.25], [0.02, 0.02, 35.08], [0.02, 2.43, 33.37], [2.1, 1.23, 31.68], [0.02, 0.02, 29.5], [0.02, 2.43, 27.69]], "relaxed_positions_A": [[-0.0, 0.01, 6.72], [2.08, 1.21, 7.38], [-0.0, 2.41, 8.31], [2.09, 1.21, 9.84], [-0.0, 2.41, 10.77], [0.0, 0.0, 11.64], [0.0, 2.41, 13.34], [0.0, 0.0, 14.19], [2.08, 1.2, 15.04], [0.0, 0.0, 16.74], [2.08, 1.2, 17.59], [0.0, 2.41, 18.44], [2.08, 1.2, 20.14], [-0.0, 2.41, 21.0], [2.08, 3.61, 21.92], [0.01, 2.41, 23.47], [0.0, 0.0, 24.37], [2.09, 1.21, 25.04], [0.02, 0.03, 53.76], [0.03, 2.43, 51.94], [2.11, 1.23, 49.76], [0.02, 0.02, 48.07], [0.02, 2.43, 46.36], [2.1, 1.23, 44.19], [0.02, 0.02, 42.37], [0.02, 2.43, 39.08], [2.1, 1.23, 37.25], [0.02, 0.02, 35.08], [0.02, 2.43, 33.37], [2.1, 1.23, 31.68], [0.02, 0.02, 29.5], [0.02, 2.43, 27.69]], "largest_force_eV_per_A": 0.076}, "notes_on_the_results": {"warnings": ["Spin–orbit coupling may close or invert Bi₂GeTe₄'s gap, so its edges may be out by a few tenths of an eV.", "The comparison with measurements had no search of the whole zone, and took every spin–orbit shift from r²SCAN, so it doesn't test how the edges of PbF₂ and Bi₂GeTe₄ are found here."]}, "run_times": ["structure search with the learned potential PET-MAD and D3 (32 atoms): 68 s on 16 vCPUs (Intel Xeon).", "r²SCAN+rVV10 potentials and edges of a bulk crystal in our DFT code, 2 runs (3 to 7 atoms): 5 to 7 s each on 16 vCPUs (AMD EPYC).", "HSE06 band edges of a bulk crystal in our DFT code, 2 runs (3 to 7 atoms): 6 to 14 s each on 16 vCPUs (AMD EPYC).", "r²SCAN+rVV10 relaxation of a slab in our DFT code, 3 runs (14 to 32 atoms): 20 to 108 s each on 16 vCPUs (AMD EPYC, Intel Xeon).", "r²SCAN+rVV10 single point of a slab in our DFT code, 3 runs (14 to 32 atoms): 11 to 37 s each on 16 vCPUs (AMD EPYC).", "HSE06 band edges of PbF₂, at listed points and over the zone, in our DFT code (3 atoms): 8 s on 16 vCPUs (AMD EPYC).", "HSE06 band edges of PbF₂ over the zone, without and with spin–orbit coupling, each started from r²SCAN, in our DFT code (3 atoms): 28 s on 16 vCPUs (Intel Xeon).", "HSE06 band edges of Bi₂GeTe₄, at listed points and over the zone, in our DFT code (7 atoms): 21 s on 16 vCPUs (Intel Xeon).", "HSE06 band edges of Bi₂GeTe₄ over the zone, without and with spin–orbit coupling, each started from r²SCAN, in our DFT code (7 atoms): 93 s on 16 vCPUs (Intel Xeon)."]}